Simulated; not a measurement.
{"series": "Adsorption of TaF5 on bare oxides", "what_changes": "the oxide", "about": "These values are gathered from the members' own records, and the series may have further members that aren't given here. A pair of members is compared in the methods that have both. The methods disagree on it if two put it in opposite orders, each by more than any stated margin, and it's otherwise too close to tell if one is within that margin. Signs are counted likewise. A percentage is null where the mean size is within the margin. Agreement between methods doesn't show that they're right.", "quantities": [{"quantity": "adsorption energy, in eV", "methods_and_checks": ["Plane-wave PAW DFT, with one adsorbate in a periodic slab's cell. A learned potential proposed the poses, r²SCAN+rVV10 relaxed the best, and the other functionals took its lowest structure, which they relaxed again on metals and left as it was elsewhere, so another form may be lower in them. Each value is for the lowest structure found in which the adsorbate stays whole, counted from the clean slab and the free adsorbate, and is negative for binding. A member that reacted in every start, or in effect in its lowest structure, is missing. Reactions weren't searched for and no barrier was calculated, so a member with no remark on a lower product may be only metastable too. Members can also differ in their cell, as each one's coverage shows, and unlike surfaces in their slab's thickness and in how fully they're ended."], "members": [{"member": "bare α-Al₂O₃(0001)", "note": "0.7 per nm²; Ta bonded to the surface's O at 2.09 Å; counted from the monomer, though its vapour can be largely dimers; its class is unchecked against measurements", "r²SCAN+rVV10": -4.62, "rev-vdW-DF2": -4.03, "RPBE-D3": -3.5, "HSE06-D3": -4.44, "ωB97M-V": -4.54}, {"member": "bare anatase TiO₂(101)", "note": "0.9 per nm²; Ta bonded to the surface's O at 2.01 Å; counted from the monomer, though its vapour can be largely dimers; its class is unchecked against measurements", "r²SCAN+rVV10": -2.28, "rev-vdW-DF2": -1.84, "RPBE-D3": -1.56, "HSE06-D3": -2.21, "ωB97M-V": -2.3}, {"member": "bare monoclinic ZrO₂(-111)", "note": "0.8 per nm²; Ta bonded to the surface's O at 1.90 Å; counted from the monomer, though its vapour can be largely dimers; its class is unchecked against measurements", "r²SCAN+rVV10": -3.47, "rev-vdW-DF2": -2.95, "RPBE-D3": -2.56, "HSE06-D3": -3.52, "ωB97M-V": -3.6}, {"member": "bare monoclinic HfO₂(-111)", "note": "0.8 per nm²; Ta bonded to the surface's O at 1.90 Å; counted from the monomer, though its vapour can be largely dimers; the search also met a lower product of a reaction, at -4.12 eV in r²SCAN+rVV10; its class is unchecked against measurements", "r²SCAN+rVV10": -3.58, "rev-vdW-DF2": -3.01, "RPBE-D3": -2.62, "HSE06-D3": -3.58, "ωB97M-V": -3.67}], "agreement": {"margin": 0.05, "all methods": {"on_each_member's_sign": {"agree": 4, "disagree": 0}, "on_each_pair's_order": {"agree": 6, "disagree": 0}}, "rev-vdW-DF2 against r²SCAN+rVV10": {"on_each_member's_sign": {"agree": 4, "disagree": 0}, "on_each_pair's_order": {"agree": 6, "disagree": 0}, "mean_difference": 0.53, "mean_absolute_difference_as_percent_of_the_mean_size": 15.2, "mean_absolute_difference_in_changes_between_members_as_percent_of_their_mean_size": 7.0}, "RPBE-D3 against r²SCAN+rVV10": {"on_each_member's_sign": {"agree": 4, "disagree": 0}, "on_each_pair's_order": {"agree": 6, "disagree": 0}, "mean_difference": 0.927, "mean_absolute_difference_as_percent_of_the_mean_size": 26.6, "mean_absolute_difference_in_changes_between_members_as_percent_of_their_mean_size": 17.5}, "HSE06-D3 against r²SCAN+rVV10": {"on_each_member's_sign": {"agree": 4, "disagree": 0}, "on_each_pair's_order": {"agree": 6, "disagree": 0}, "mean_difference": 0.05, "mean_absolute_difference_as_percent_of_the_mean_size": 2.2, "mean_absolute_difference_in_changes_between_members_as_percent_of_their_mean_size": 10.7}, "ωB97M-V against r²SCAN+rVV10": {"on_each_member's_sign": {"agree": 4, "disagree": 0}, "on_each_pair's_order": {"agree": 6, "disagree": 0}, "mean_difference": -0.04, "mean_absolute_difference_as_percent_of_the_mean_size": 2.3, "mean_absolute_difference_in_changes_between_members_as_percent_of_their_mean_size": 9.8}}}]}